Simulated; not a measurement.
{"formula": "Ca2Sc3Bi4", "space_group": "P2_1/c", "property": "magnetic ground state among collinear orders", "method": {"name": "r²SCAN+rVV10", "program": "dft", "known_error": "On metals with no moment on V to Ni or in an f shell in our tests, it told rightly whether a magnet has a net moment or is an antiferromagnet in 4 of 7, gave moments to 7 of 18 that have no magnetic order, and made weak magnets' moments several times too large. Its competing phases and elements may have used any of our builds. Put on one zero, their energies agreed within 0.13 meV per atom in nine of ten, but about one magnetic run in fifty ended in another state."}, "notes": ["The moments are spins alone, and a site's is that within a sphere whose radius is about 0.4 of its atom's shortest bond.", "A label such as Sc1 counts that element's sites, in the structure's order.", "The values with spin–orbit coupling rest on a further run, with no atom moved and the spins started along c. All the others leave it out.", "The polarisation is averaged over about 0.1 eV."], "caution": "Some of these results are doubtful; see the notes after them.", "values": {"magnetic_order": "ferromagnetic", "kind_of_order_is_decided_in_this_method": true, "net_moment_μB_per_formula_unit": 1.0, "magnetisation_T": 0.047, "site_moments_μB": {"Sc1": 0.24, "Sc2": 0.21}, "spin_polarisation_at_fermi_level_percent": 94, "with_spin_orbit": {"sizes_of_spin_moments_μB": {"Sc": 0.23}, "net_spin_moment_μB_per_formula_unit": 1.06}, "without_it_on_the_same_k_points": {"sizes_of_spin_moments_μB": {"Sc": 0.23}, "net_spin_moment_μB_per_formula_unit": 1.02}, "list_of_orders": [{"order": "parallel spins", "energy_meV_per_magnetic_atom": 0}, {"order": "spins opposed in all of the Sc2–Sc2 pairs at 5.01 Å (0.2 μB on only 1/3 of the Sc)", "energy_meV_per_magnetic_atom": 9.4}, {"order": "no moments", "energy_meV_per_magnetic_atom": 13.1}]}, "structure": {"cell": {"a": 8.186, "b": 8.126, "c": 8.114, "beta": 113.89}, "sites": [["Ca", "4e", 0.3122, 0.1774, 0.456], ["Sc", "2a", 0, 0, 0], ["Sc", "4e", 0.2492, 0.6462, 0.2551], ["Bi", "4e", 0.0005, 0.6527, 0.8515], ["Bi", "4e", 0.4049, 0.5467, 0.668]], "relaxed_in": "r²SCAN+rVV10", "starting_structure": "a guess, made by putting other elements into another crystal's structure, and relaxing or resizing it with learned potentials"}, "ground_state": {"method": "r²SCAN+rVV10", "program": "dft", "energy_above_hull_meV_per_atom": 0}, "notes_on_the_results": {"notes": ["By their coarse meshes of k-points, the list's energies can be several meV off.", "DFT often gives a metal weak moments that the real one lacks, so this one's may not be real.", "This is the lowest state found from ten collinear starts. The list's distances and energies, per Sc, are from rougher runs with fewer k-points, on the structure relaxed from parallel spins. With the full k-points, and relaxed only where that promised a gain, the best other state lies 9.5 meV per Sc higher."]}}